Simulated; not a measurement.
{"series": "Adsorption of the compounds SiX4 on fluorinated wurtzite ZnO(10-10), with 11.9 F per nm²", "what_changes": "the ligands", "about": "These values are gathered from the members' own records, and the series may have further members that aren't given here. A pair of members is compared in the methods that have both. The methods disagree on it if two put it in opposite orders, each by more than any stated margin, and it's otherwise too close to tell if one is within that margin. Signs are counted likewise. A percentage is null where the mean size is within the margin. Agreement between methods doesn't show that they're right.", "quantities": [{"quantity": "adsorption energy, in eV", "methods_and_checks": ["Plane-wave PAW DFT, with one adsorbate in a periodic slab's cell. A learned potential proposed the poses, r²SCAN+rVV10 relaxed the best, and the other functionals took its lowest structure, which they relaxed again on metals and left as it was elsewhere, so another form may be lower in them. Each value is for the lowest structure found in which the adsorbate stays whole, counted from the clean slab and the free adsorbate, and is negative for binding. A member that reacted in every start, or in effect in its lowest structure, is missing. Reactions weren't searched for and no barrier was calculated, so a member with no remark on a lower product may be only metastable too. Members can also differ in their cell, as each one's coverage shows, and unlike surfaces in their slab's thickness and in how fully they're ended."], "members": [{"member": "SiH4", "note": "0.7 per nm²; H partly bonded to the surface's Zn at 2.08 Å; counted from a metastable form of the clean slab; its class is unchecked against measurements", "r²SCAN+rVV10": -0.37, "rev-vdW-DF2": -0.24, "RPBE-D3": -0.26, "HSE06-D3": -0.34, "ωB97M-V": -0.33}, {"member": "SiF4", "note": "0.7 per nm²; Si bonded to the surface's O at 1.66 Å, with 1 Zn–F and 1 Zn–O bonds of the slab opened; counted from a metastable form of the clean slab; its class is unchecked against measurements; its own record has a doubt", "r²SCAN+rVV10": -0.77, "rev-vdW-DF2": -0.02, "RPBE-D3": 0.46, "HSE06-D3": -0.37, "ωB97M-V": -0.7}, {"member": "SiCl4", "note": "0.7 per nm²; no bond to the surface; counted from a metastable form of the clean slab; the search also met a lower product of a reaction, at -1.74 eV in r²SCAN+rVV10; its class is unchecked against measurements", "r²SCAN+rVV10": -0.54, "rev-vdW-DF2": -0.37, "RPBE-D3": -0.36, "HSE06-D3": -0.56, "ωB97M-V": -0.53}, {"member": "Si(OEt)4", "note": "0.5 per nm²; O bonded to the surface's Zn at 2.00 Å, with 1 Zn–F bond of the slab opened; counted from a metastable form of the clean slab; its class is unchecked against measurements", "r²SCAN+rVV10": -1.98, "rev-vdW-DF2": -1.41, "RPBE-D3": -1.33, "HSE06-D3": -1.66, "ωB97M-V": -1.91}], "agreement": {"margin": 0.05, "all methods": {"on_each_member's_sign": {"agree": 3, "disagree": 1}, "on_each_pair's_order": {"agree": 4, "disagree": 2}}, "rev-vdW-DF2 against r²SCAN+rVV10": {"on_each_member's_sign": {"agree": 3, "disagree": 0, "too_close_to_tell": 1}, "on_each_pair's_order": {"agree": 4, "disagree": 2}, "mean_difference": 0.405, "mean_absolute_difference_as_percent_of_the_mean_size": 44.3, "mean_absolute_difference_in_changes_between_members_as_percent_of_their_mean_size": 44.7}, "RPBE-D3 against r²SCAN+rVV10": {"on_each_member's_sign": {"agree": 3, "disagree": 1}, "on_each_pair's_order": {"agree": 4, "disagree": 2}, "mean_difference": 0.542, "mean_absolute_difference_as_percent_of_the_mean_size": 59.3, "mean_absolute_difference_in_changes_between_members_as_percent_of_their_mean_size": 75.7}, "HSE06-D3 against r²SCAN+rVV10": {"on_each_member's_sign": {"agree": 4, "disagree": 0}, "on_each_pair's_order": {"agree": 4, "disagree": 1, "too_close_to_tell": 1}, "mean_difference": 0.182, "mean_absolute_difference_as_percent_of_the_mean_size": 21.0, "mean_absolute_difference_in_changes_between_members_as_percent_of_their_mean_size": 30.6}, "ωB97M-V against r²SCAN+rVV10": {"on_each_member's_sign": {"agree": 4, "disagree": 0}, "on_each_pair's_order": {"agree": 6, "disagree": 0}, "mean_difference": 0.0475, "mean_absolute_difference_as_percent_of_the_mean_size": 5.2, "mean_absolute_difference_in_changes_between_members_as_percent_of_their_mean_size": 4.2}}}]}